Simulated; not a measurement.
{"material": "R-3m Sr₃V₂O₈(01-12) on R-3m KLaO₂(10-14)", "family": "junctions of semiconductors and insulators", "design": {"substrate": "KLaO2", "film": "Sr3V2O8", "fit": 1}, "method": "One abrupt interface between two stoichiometric slabs in vacuum, at 0 K, with the film strained to the substrate. Indices are on the axes of each space group's standard setting. Each crystal was relaxed beforehand in r²SCAN+rVV10 in VASP. The learned potential PET-MAD ranked its faces and endings, and with D3 chose the arrangement, and but for magnetic metals and some other magnets set the film's thinning and inner displacements and each slab's far face, which DFT holds as they are. r²SCAN+rVV10 in our DFT code (PAW, 480 eV, dipole correction) relaxed up to 6 Å on each side of the interface, and the same atoms of each slab alone, for up to three pairs of endings. The values are those of the pair with the highest work of separation less the cost of its two cuts, which is the potential's less what the bare slabs gain in DFT. Band edges are those of the unstrained bulk crystals in HSE06, plus any spin–orbit shift from r²SCAN in VASP, lined up by the atoms' potentials in each slab's middle, and followed to the interface along any field there.", "check_against_measurements": {"summary": "The valence offsets were compared with published measurements on 103 pairs, whatever face was measured, and the conduction offsets on 40, many of them derived from measured gaps. They were 0.91 and 0.93 eV off (root mean square). Half of the valence offsets were within 0.38 eV, but 19 missed by over 1 eV, and the worst by 3.9 eV. Sorted afterwards, those with a face that is said to be made neutral by a partly filled plane, or with a warning of a field, did no better than predicting no change, and those with a gap of over 6 eV were about 1.2 eV off. The work and the dipole are unchecked. About a fifth of the library was added after this comparison: most of its magnets, ordered alloys and semimetals, every crystal of over 24 atoms, and those with Pr, Nd or a noble gas.", "properties": {"valence offset": {"bar": "missed, with a mean error in a change of 0.92 eV, against a bar of 0.35 and 1.76 for predicting no change", "least_change_taken_as_resolved": "0.95 eV"}, "conduction offset": {"bar": "missed, with a mean error in a change of 0.70 eV, against a bar of 0.35 and 1.42 for predicting no change", "least_change_taken_as_resolved": "0.95 eV"}}}, "known_limit": "Our DFT code often warns that a k-mesh, which is shifted off Γ, lacks the crystal's symmetry. For 107 bulk crystals with that warning, the HSE06 gaps were within 0.1 eV of VASP's. Its effect on the slabs is untested.", "warnings": ["Nothing tests how far the two crystals would react in time, or whether this interface could be grown. Other faces, endings or oxygen contents can give very different values."], "caution": "Some of these results are doubtful; see the notes after them.", "substrate": {"formula": "KLaO2", "space_group": "R-3m", "lattice_lengths_A": [3.703, 3.703, 18.497], "face": "(10-14)", "cells_in_the_ending": 1, "outer_planes_before_relaxing": "KLaO, O at 0.4 Å, KLaO at 2.8 Å", "on_the_relaxed_bare_face": "each element's outermost atom lies at a depth of 0.0 Å for K, 0.1 Å for O and 0.1 Å for La", "hse06_gap_eV": 5.13, "r2scan_rvv10_gap_without_spin_orbit_coupling_eV": 4.18, "spin_orbit_coupling_included": true, "bare_ionisation_energy_eV": 4.74, "bare_electron_affinity_eV": -0.39}, "film": {"formula": "Sr3V2O8", "space_group": "R-3m", "lattice_lengths_A": [5.579, 5.579, 20.135], "face": "(01-12)", "cells_in_the_ending": 1, "outer_planes_before_relaxing": "SrO, O at 0.5 Å, V at 1.2 Å, SrO₂ at 1.9 Å", "on_the_relaxed_bare_face": "each element's outermost atom lies at a depth of 0.0 Å for O, 0.6 Å for Sr and 1.2 Å for V", "note": "The lattice lengths are the unstrained crystal's, and the bare levels the strained film's.", "hse06_gap_eV": 5.23, "r2scan_rvv10_gap_without_spin_orbit_coupling_eV": 4.06, "spin_orbit_coupling_included": true, "bare_ionisation_energy_eV": 7.22, "bare_electron_affinity_eV": 1.98}, "fit": "2 cells of Sr₃V₂O₈(01-12) on 3 of KLaO₂(10-14), with [01-1-1] along [20-2-1], in 83.4 Å² and 214 atoms; the film is strained by +0.8% and −0.4% in the plane and −0.1% along its normal", "values": {"valence_offset_eV": -2.11, "conduction_offset_eV": -2.01, "work_of_separation_J_per_m2": 0.73, "shortest_distance_across_A": 2.39, "interface_dipole_eV": 0.37, "alignment": "staggered (type II), with the lower conduction edge in Sr₃V₂O₈ and the higher valence edge in KLaO₂"}, "standard_errors": {}, "definitions": {"valence_offset_eV": "The film's valence edge less the substrate's.", "conduction_offset_eV": "The film's conduction edge less the substrate's.", "work_of_separation_J_per_m2": "The energy to part the interface into two relaxed slabs, with the film still strained.", "shortest_distance_across_A": "The shortest distance between an atom of the substrate and one of the film.", "interface_dipole_eV": "How far joining raises the film's levels against the substrate's, from where a common vacuum level puts them."}, "search": ["the learned potential PET-MAD, with D3's dispersion, relaxed 32 placings, and has a work of separation of 0.90 J/m² for this one", "KLaO₂ ends, before relaxing and in one cell of its face, in KLaO, O at 0.4 Å, KLaO at 2.8 Å", "Sr₃V₂O₈ ends, before relaxing and in one cell of its face, in SrO, O at 0.5 Å, V at 1.2 Å, SrO₂ at 1.9 Å"], "other_endings": [], "bonding": "shortest distance across 2.39 Å (Sr–O, the film's atom first); contacts within 1.17 times their covalent radii and 0.7 Å of both atoms' shortest: Sr–O 2.4 per nm² at 2.39 Å, O–La 2.4 per nm² at 2.54–2.55 Å, O–K 2.4 per nm² at 2.83–2.88 Å, V–La 1.2 per nm² at 4.08 Å", "structure": {"cell_A": [[0.0, 7.503, 0.0], [-11.11, 0.0, 0.0], [0.0, 0.0, 53.76]], "symbols": "O K La O O K La O O K La O O K La O O K La O O K La O O K La O O K La O O K La O O K La O O K La O O K La O O K La O O K La O O K La O O K La O O K La O O K La O O K La O O K La O O K La O O Sr O V O O Sr O O V O Sr O O Sr O V O O Sr O O V O Sr O O Sr O V O O Sr O O V O Sr O O Sr O V O O Sr O O V O Sr O O Sr O V O O Sr O O V O Sr O O Sr O V O O Sr O O V O Sr O O Sr O V O O Sr O O V O Sr O O Sr O V O O Sr O O V O Sr O O Sr O V O O Sr O O V O Sr O O Sr O V O O Sr O O V O Sr O", "substrate_atoms": 84, "positions_from_the_learned_potential_A": [[-5.56, 6.31, 6.96], [-3.7, 4.12, 6.86], [-3.7, 0.26, 7.02], [-5.56, 1.93, 7.21], [-7.4, 0.55, 9.36], [-5.55, 5.88, 9.62], [-5.56, 2.17, 9.56], [-3.7, 3.74, 9.8], [-5.55, 2.35, 12.04], [-3.7, 0.19, 12.23], [-3.7, 3.94, 12.23], [-5.55, 5.54, 12.43], [-7.41, 4.18, 14.67], [-5.55, 2.02, 14.87], [-5.55, 5.77, 14.87], [-3.7, 7.37, 15.06], [-5.55, 6.01, 17.31], [-3.7, 3.85, 17.5], [-3.7, 0.1, 17.5], [-5.55, 1.69, 17.7], [-7.42, 0.28, 19.9], [-5.56, 5.65, 20.07], [-5.55, 1.86, 20.13], [-3.68, 3.47, 20.28], [-5.54, 2.07, 22.44], [-7.27, 7.41, 23.0], [-7.31, 3.64, 22.77], [-5.63, 5.22, 22.58], [-1.85, 6.31, 6.96], [-11.11, 4.12, 6.86], [-0.0, 0.26, 7.02], [-1.85, 1.93, 7.21], [-3.7, 0.55, 9.36], [-1.85, 5.88, 9.62], [-1.85, 2.17, 9.56], [-0.0, 3.74, 9.8], [-1.85, 2.35, 12.04], [-0.0, 0.19, 12.23], [-0.0, 3.94, 12.23], [-1.85, 5.54, 12.43], [-3.7, 4.18, 14.67], [-1.85, 2.02, 14.87], [-1.85, 5.77, 14.87], [-0.0, 7.37, 15.06], [-1.85, 6.01, 17.31], [-0.0, 3.85, 17.5], [-0.0, 0.1, 17.5], [-1.85, 1.69, 17.7], [-3.68, 0.29, 19.88], [-1.84, 5.71, 20.25], [-1.84, 1.87, 20.2], [-11.1, 3.54, 20.43], [-1.83, 2.17, 22.54], [-3.86, 0.04, 23.24], [-3.77, 3.76, 22.67], [-1.94, 5.22, 23.29], [-9.26, 6.31, 6.96], [-7.4, 4.12, 6.86], [-7.41, 0.26, 7.02], [-9.26, 1.93, 7.21], [-11.11, 0.55, 9.36], [-9.26, 5.88, 9.62], [-9.26, 2.17, 9.56], [-7.41, 3.74, 9.8], [-9.26, 2.35, 12.04], [-7.41, 0.19, 12.23], [-7.41, 3.94, 12.23], [-9.26, 5.54, 12.43], [-11.11, 4.18, 14.67], [-9.26, 2.02, 14.87], [-9.26, 5.77, 14.87], [-7.41, 7.37, 15.06], [-9.26, 6.01, 17.31], [-7.41, 3.85, 17.5], [-7.41, 0.1, 17.5], [-9.26, 1.69, 17.7], [-11.11, 0.28, 19.9], [-9.24, 5.68, 20.25], [-9.28, 1.87, 20.21], [-7.43, 3.45, 20.38], [-9.27, 2.12, 22.54], [-11.08, 0.08, 23.54], [-11.1, 3.72, 22.85], [-9.1, 5.16, 23.34], [-0.14, 4.59, 46.9], [-2.89, 3.93, 46.23], [-0.12, 7.29, 46.12], [-0.12, 5.7, 45.63], [-1.58, 2.37, 44.84], [-9.78, 2.37, 44.85], [-2.9, 0.17, 44.56], [-9.79, 5.43, 44.67], [-1.55, 5.44, 44.65], [-0.12, 2.16, 43.96], [-0.11, 0.65, 43.17], [-8.45, 3.93, 42.93], [-0.11, 3.38, 42.75], [-8.46, 6.46, 42.38], [-0.12, 5.92, 42.2], [-2.9, 1.72, 41.95], [-2.9, 0.2, 41.21], [-9.83, 4.44, 40.55], [-1.54, 4.43, 40.56], [-0.12, 2.23, 40.38], [-1.53, 0.02, 40.21], [-9.82, 0.02, 40.2], [-2.9, 4.25, 39.55], [-2.9, 2.72, 38.82], [-0.12, 6.04, 38.61], [-2.89, 5.49, 38.36], [-0.12, 1.07, 38.05], [-2.9, 0.52, 37.8], [-0.12, 3.84, 37.59], [-0.12, 2.31, 36.86], [-1.5, 6.54, 36.2], [-9.87, 6.54, 36.21], [-2.9, 4.33, 36.03], [-9.86, 2.12, 35.86], [-1.49, 2.13, 35.85], [-0.12, 6.36, 35.2], [-0.12, 4.82, 34.47], [-8.45, 0.64, 34.26], [-0.12, 0.09, 34.01], [-8.46, 3.18, 33.7], [-0.12, 2.63, 33.45], [-2.9, 5.95, 33.24], [-2.9, 4.41, 32.51], [-9.83, 1.15, 31.85], [-1.54, 1.14, 31.86], [-0.12, 6.44, 31.68], [-1.53, 4.23, 31.51], [-9.82, 4.23, 31.5], [-2.9, 0.96, 30.85], [-2.96, 6.96, 30.06], [-0.17, 2.74, 29.97], [-2.91, 2.22, 29.69], [-0.29, 5.25, 29.28], [-2.99, 4.7, 29.15], [-0.01, 0.5, 29.06], [-0.1, 6.56, 28.18], [-1.52, 2.91, 27.33], [-9.79, 3.2, 27.62], [-8.38, 0.95, 27.41], [-9.72, 6.3, 27.38], [-1.45, 6.57, 27.13], [-11.09, 2.76, 26.57], [-10.66, 1.27, 25.94], [-8.72, 4.8, 25.73], [-11.1, 3.96, 25.34], [-5.69, 4.59, 46.9], [-8.45, 3.93, 46.23], [-5.67, 7.29, 46.12], [-5.68, 5.7, 45.63], [-7.13, 2.37, 44.84], [-4.22, 2.37, 44.85], [-8.46, 0.17, 44.56], [-4.23, 5.43, 44.67], [-7.1, 5.44, 44.65], [-5.67, 2.16, 43.96], [-5.67, 0.65, 43.17], [-2.9, 3.93, 42.93], [-5.67, 3.38, 42.75], [-2.91, 6.46, 42.38], [-5.68, 5.92, 42.2], [-8.45, 1.72, 41.95], [-8.45, 0.2, 41.21], [-4.27, 4.44, 40.55], [-7.09, 4.43, 40.56], [-5.68, 2.23, 40.38], [-7.08, 0.02, 40.21], [-4.27, 0.02, 40.2], [-8.45, 4.25, 39.55], [-8.46, 2.72, 38.82], [-5.68, 6.04, 38.61], [-8.45, 5.49, 38.36], [-5.68, 1.07, 38.05], [-8.45, 0.52, 37.8], [-5.68, 3.84, 37.59], [-5.68, 2.31, 36.86], [-7.05, 6.54, 36.2], [-4.31, 6.54, 36.21], [-8.46, 4.33, 36.03], [-4.31, 2.12, 35.86], [-7.05, 2.13, 35.85], [-5.68, 6.36, 35.2], [-5.68, 4.82, 34.47], [-2.9, 0.64, 34.26], [-5.67, 0.09, 34.01], [-2.9, 3.18, 33.7], [-5.68, 2.63, 33.45], [-8.45, 5.95, 33.24], [-8.45, 4.41, 32.51], [-4.27, 1.15, 31.85], [-7.09, 1.14, 31.86], [-5.68, 6.44, 31.68], [-7.08, 4.23, 31.51], [-4.27, 4.23, 31.5], [-8.45, 0.96, 30.85], [-8.43, 6.93, 30.15], [-5.68, 2.63, 29.97], [-8.28, 2.17, 29.61], [-5.88, 5.19, 29.25], [-8.49, 4.74, 29.24], [-5.7, 0.41, 28.66], [-5.7, 6.34, 27.98], [-7.07, 2.79, 25.86], [-4.75, 2.99, 27.61], [-3.17, 0.88, 27.59], [-4.16, 6.05, 27.28], [-7.05, 6.22, 26.93], [-5.32, 2.71, 26.01], [-4.69, 1.19, 25.61], [-2.38, 4.87, 25.69], [-4.51, 3.85, 25.02]], "relaxed_positions_A": [[-5.56, 6.31, 6.96], [-3.7, 4.12, 6.86], [-3.7, 0.26, 7.02], [-5.56, 1.93, 7.21], [-7.4, 0.55, 9.36], [-5.55, 5.88, 9.62], [-5.56, 2.17, 9.56], [-3.7, 3.74, 9.8], [-5.55, 2.35, 12.04], [-3.7, 0.19, 12.23], [-3.7, 3.94, 12.23], [-5.55, 5.54, 12.43], [-7.41, 4.18, 14.67], [-5.55, 2.02, 14.87], [-5.55, 5.77, 14.87], [-3.7, 7.37, 15.06], [-5.55, 6.01, 17.31], [-3.7, 3.85, 17.5], [-3.7, 0.1, 17.5], [-5.55, 1.69, 17.7], [-7.43, 0.32, 19.95], [-5.56, 5.67, 20.04], [-5.55, 1.87, 20.12], [-3.68, 3.51, 20.31], [-5.56, 2.14, 22.47], [-7.3, 7.45, 22.9], [-7.33, 3.71, 22.7], [-5.63, 5.28, 22.57], [-1.85, 6.31, 6.96], [-11.11, 4.12, 6.86], [-0.0, 0.26, 7.02], [-1.85, 1.93, 7.21], [-3.7, 0.55, 9.36], [-1.85, 5.88, 9.62], [-1.85, 2.17, 9.56], [-0.0, 3.74, 9.8], [-1.85, 2.35, 12.04], [0.0, 0.19, 12.23], [0.0, 3.94, 12.23], [-1.85, 5.54, 12.43], [-3.7, 4.18, 14.67], [-1.85, 2.02, 14.87], [-1.85, 5.77, 14.87], [0.0, 7.37, 15.06], [-1.85, 6.01, 17.31], [0.0, 3.85, 17.5], [0.0, 0.1, 17.5], [-1.85, 1.69, 17.7], [-3.69, 0.33, 19.94], [-1.86, 5.73, 20.2], [-1.84, 1.89, 20.2], [-11.11, 3.58, 20.43], [-1.83, 2.25, 22.58], [-3.88, 0.11, 23.18], [-3.79, 3.82, 22.66], [-1.95, 5.3, 23.32], [-9.26, 6.31, 6.96], [-7.4, 4.12, 6.86], [-7.41, 0.26, 7.02], [-9.26, 1.93, 7.21], [-11.11, 0.55, 9.36], [-9.26, 5.88, 9.62], [-9.26, 2.17, 9.56], [-7.41, 3.74, 9.8], [-9.26, 2.35, 12.04], [-7.41, 0.19, 12.23], [-7.41, 3.94, 12.23], [-9.26, 5.54, 12.43], [-11.11, 4.18, 14.67], [-9.26, 2.02, 14.87], [-9.26, 5.77, 14.87], [-7.41, 7.37, 15.06], [-9.26, 6.01, 17.31], [-7.41, 3.85, 17.5], [-7.41, 0.1, 17.5], [-9.26, 1.69, 17.7], [-11.11, 0.31, 19.95], [-9.25, 5.7, 20.18], [-9.28, 1.89, 20.18], [-7.44, 3.51, 20.38], [-9.3, 2.2, 22.56], [-11.1, 0.15, 23.43], [-11.11, 3.79, 22.8], [-9.11, 5.25, 23.38], [-0.11, 4.55, 46.92], [-2.86, 3.88, 46.26], [-0.09, 7.25, 46.14], [-0.09, 5.66, 45.65], [-1.54, 2.32, 44.86], [-9.75, 2.32, 44.87], [-2.87, 0.12, 44.59], [-9.76, 5.39, 44.69], [-1.52, 5.39, 44.67], [-0.09, 2.12, 43.99], [-0.08, 0.61, 43.2], [-8.42, 3.88, 42.96], [-0.08, 3.34, 42.77], [-8.43, 6.41, 42.41], [-0.09, 5.87, 42.23], [-2.86, 1.67, 41.98], [-2.87, 0.16, 41.23], [-9.8, 4.39, 40.58], [-1.5, 4.39, 40.59], [-0.09, 2.18, 40.41], [-1.5, -0.03, 40.23], [-9.79, -0.02, 40.23], [-2.87, 4.21, 39.58], [-2.87, 2.67, 38.84], [-0.09, 5.99, 38.63], [-2.86, 5.44, 38.39], [-0.09, 1.03, 38.07], [-2.87, 0.48, 37.83], [-0.09, 3.8, 37.62], [-0.09, 2.26, 36.88], [-1.46, 6.5, 36.23], [-9.84, 6.49, 36.24], [-2.87, 4.29, 36.05], [-9.83, 2.08, 35.88], [-1.46, 2.08, 35.88], [-0.09, 6.32, 35.23], [-0.09, 4.78, 34.49], [-8.42, 0.6, 34.28], [-0.08, 0.05, 34.04], [-8.43, 3.13, 33.72], [-0.09, 2.58, 33.48], [-2.87, 5.9, 33.27], [-2.87, 4.37, 32.53], [-9.8, 1.1, 31.88], [-1.5, 1.1, 31.89], [-0.09, 6.4, 31.7], [-1.5, 4.19, 31.53], [-9.79, 4.19, 31.53], [-2.87, 0.92, 30.88], [-2.92, 6.91, 30.11], [-0.15, 2.71, 29.94], [-2.87, 2.18, 29.72], [-0.22, 5.21, 29.35], [-2.95, 4.67, 29.07], [0.0, 0.44, 29.15], [-0.08, 6.52, 28.24], [-1.51, 2.94, 27.4], [-9.79, 3.19, 27.65], [-8.4, 0.97, 27.38], [-9.72, 6.28, 27.41], [-1.48, 6.49, 27.25], [-11.09, 2.77, 26.6], [-10.7, 1.25, 26.01], [-8.71, 4.82, 25.7], [-11.1, 3.94, 25.35], [-5.66, 4.55, 46.92], [-8.42, 3.88, 46.26], [-5.64, 7.25, 46.14], [-5.64, 5.66, 45.65], [-7.1, 2.32, 44.86], [-4.19, 2.32, 44.87], [-8.42, 0.12, 44.59], [-4.2, 5.39, 44.69], [-7.07, 5.39, 44.67], [-5.64, 2.12, 43.99], [-5.64, 0.61, 43.2], [-2.87, 3.88, 42.96], [-5.64, 3.34, 42.77], [-2.87, 6.41, 42.41], [-5.64, 5.87, 42.23], [-8.42, 1.67, 41.98], [-8.42, 0.16, 41.23], [-4.24, 4.39, 40.58], [-7.06, 4.39, 40.59], [-5.65, 2.18, 40.41], [-7.05, -0.03, 40.23], [-4.24, -0.02, 40.23], [-8.42, 4.21, 39.58], [-8.42, 2.67, 38.84], [-5.65, 5.99, 38.63], [-8.42, 5.44, 38.39], [-5.65, 1.03, 38.07], [-8.42, 0.48, 37.83], [-5.64, 3.8, 37.62], [-5.65, 2.26, 36.88], [-7.02, 6.5, 36.23], [-4.28, 6.49, 36.24], [-8.42, 4.29, 36.05], [-4.27, 2.08, 35.88], [-7.02, 2.08, 35.88], [-5.65, 6.32, 35.23], [-5.65, 4.78, 34.49], [-2.87, 0.6, 34.28], [-5.64, 0.05, 34.04], [-2.87, 3.13, 33.72], [-5.65, 2.58, 33.48], [-8.42, 5.9, 33.27], [-8.42, 4.37, 32.53], [-4.24, 1.1, 31.88], [-7.06, 1.1, 31.89], [-5.65, 6.4, 31.7], [-7.05, 4.19, 31.53], [-4.24, 4.19, 31.53], [-8.42, 0.92, 30.88], [-8.41, 6.87, 30.23], [-5.64, 2.61, 29.96], [-8.25, 2.12, 29.63], [-5.85, 5.17, 29.3], [-8.45, 4.73, 29.2], [-5.65, 0.38, 28.77], [-5.69, 6.33, 28.04], [-7.06, 2.83, 26.06], [-4.66, 3.01, 27.7], [-3.14, 0.88, 27.59], [-4.17, 6.05, 27.31], [-7.07, 6.22, 27.03], [-5.3, 2.74, 26.11], [-4.71, 1.21, 25.71], [-2.36, 4.91, 25.64], [-4.52, 3.86, 25.09]], "largest_force_eV_per_A": 0.026}, "notes_on_the_results": {"warnings": ["The joined cell has rearranged, moving an atom of O in Sr₃V₂O₈ by 1.5 Å, and another search could end elsewhere."]}, "run_times": ["structure search with the learned potential PET-MAD and D3 (214 atoms): 655 s on 16 vCPUs (AMD EPYC).", "r²SCAN+rVV10 potentials and edges of a bulk crystal in our DFT code, 2 runs (4 to 13 atoms): 4 to 11 s each on 16 vCPUs (AMD EPYC).", "HSE06 band edges of a bulk crystal in our DFT code, 2 runs (4 to 13 atoms): 6 to 22 s each on 16 vCPUs (AMD EPYC).", "r²SCAN+rVV10 relaxation of a slab in our DFT code, 3 runs (84 to 214 atoms): 77 to 1,014 s each on 16 vCPUs (Intel Xeon).", "r²SCAN+rVV10 single point of a slab in our DFT code, 3 runs (84 to 214 atoms): 65 to 395 s each on 16 vCPUs (Intel Xeon)."]}